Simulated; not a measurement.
{"formula": "RbBeVO4", "space_group": "Pna2_1", "property": "effective masses", "method": {"name": "r²SCAN without spin–orbit coupling or phonons, as the bare bands' conductivity masses, averaged over each edge's carriers at 300 K", "program": "The DFT code and BoltzTraP2 26.3.1"}, "notes": ["A carrier's mass is the harmonic mean over directions.", "The distance to the next band is the least at one k-point, among the states within 0.1 eV of the edge.", "A density-of-states mass gives the effective density of states at 300 K, and can lie under the conductivity mass where a band isn't parabolic.", "Values are capped at 50 mₑ. A heavier mass is only rough, and the interpolation's noise can make it far too light.", "Coordinates of k are in the reciprocal axes of the conventional cell.", "The remaining notes are on the crystal's structure and ground state.", "In a chromate or an alkali metal's vanadate, the gap in r²SCAN can be too wide, as four were by 15 to 23% in our tests."], "caution": "Some of these results are doubtful; see the notes after them.", "values": {"electron_mass_mₑ": 4.8, "electron_masses_by_direction_mₑ": {"along c": 4.3, "along a": 5.0, "along b": 5.2}, "electron_density_of_states_mass_mₑ": 4.2, "effective_density_of_conduction_states_at_300_K_per_cm3": 2.1e+20, "conduction_bottom_at": "Γ", "distance_to_the_next_conduction_band_eV": 0.0, "hole_mass_mₑ": 7.6, "hole_masses_by_direction_mₑ": {"along a": 2.8, "along c": 28, "along b": "over 50"}, "hole_density_of_states_mass_mₑ": 15, "effective_density_of_valence_states_at_300_K_per_cm3": 1.4e+21, "valence_top_at": "near k = (0, 0, 0.35)", "distance_to_the_next_valence_band_eV": 0.0}, "structure": {"cell": {"a": 8.555, "b": 9.153, "c": 5.3}, "sites": [["Rb", "4a", 0.0053, 0.2122, 0], ["Be", "4a", 0.1934, 0.4138, 0.4826], ["V", "4a", 0.1939, 0.5784, 0.9817], ["O", "4a", 0.0029, 0.4215, 0.4845], ["O", "4a", 0.2417, 0.2488, 0.403], ["O", "4a", 0.2375, 0.0278, 0.7725], ["O", "4a", 0.24, 0.9556, 0.2604]], "relaxed_in": "r²SCAN", "starting_structure": "a guess, made by putting other elements into another crystal's structure, and relaxing or resizing it with learned potentials"}, "ground_state": {"method": "r²SCAN", "program": "dft", "energy_above_hull_meV_per_atom": 8, "magnetic_order": "none"}, "notes_on_the_results": {"notes": ["Holes, whose edge lies at a point near k = (0, 0, 0.35): 2.82 mₑ along a, 28.4 along c and 180 along b, with a harmonic mean of 7.59. Their density-of-states mass, with all bands and valleys, is 14.5 mₑ. At the edge's own wavevector, the next band lies 0.03 eV lower. Among the states within 0.1 eV of the edge, that vertical distance falls to zero.", "The remaining notes are on the crystal's structure and ground state.", "The crystal lies 8 meV per atom above another structure of this formula, one from our own calculations in space group F-43m."], "on_the_method": {"known_error": "We have no test on bands as narrow as its electrons' and holes', whose masses depend strongly on the functional, and whose real carriers often hop as small polarons."}}, "run_times": {"this_property": ["r²SCAN single point with band energies, 5 runs (28 atoms, 24 k-points): from 14 s (bands at 35 k-points) to 2.3 min (bands at 320 k-points) on 16 vCPUs (Intel Xeon), summing to 5.5 min.", "BoltzTraP2, band interpolation and Boltzmann transport (28 atoms, 16 bands, 304 irreducible k-points): 7 s on 4 vCPUs (AMD EPYC).", "Together these used 89 vCPU-minutes."]}}